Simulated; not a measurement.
{"film": "amorphous In–Ga–Zn oxide (In:Ga:Zn = 1:3:2)", "defect": "one Cl in place of an O", "series": "Cl atoms in place of O in amorphous In–Ga–Zn oxide (In:Ga:Zn = 1:3:2), from site to site", "method": "Plane-wave PAW DFT in our DFT code, at the one k-point (¼, ¼, ¼) and at the film's own fixed lattice. r²SCAN found the structures, with the middle of a smooth cutoff at 330 eV in the searches and then at 540 eV. HSE06, DD-PBE0 and HISS are single points at those structures, at 510 eV. DD-PBE0 has 1/ε∞ = 0.294 of exact exchange, by the film's calculated ε∞, and HISS is a double range-separated hybrid. An even number of electrons was relaxed without spin, and then tested for a lower magnetic state in r²SCAN, but not in the hybrids. \"HSE06, relaxed\" is no single point, but has each structure converged again in HSE06. At each charge DFT relaxed starting structures about the site. Where a first round of those gave a form of the wanted sort, with an even number of electrons, a learned potential proposed more. The lowest form of that sort was taken, which needn't be the lowest in the cell. Where hops were searched, it then settled, step by step, into any lower minimum that it reaches with its charge kept, either over less than 0.2 eV or, if that minimum is no hop away, by a way no higher than its lowest hop. The film wasn't annealed about it. At +1 it's the ion Cl⁻ at the chosen O's site, or within 2.5 Å of it. At −1, r²SCAN searched for a form that traps two further electrons on metals, of which one lies within 4.2 Å of that site or of the ion. Where there is none, or the level (+1/−1) lies over the conduction edge, it's a shallow donor as far as this search shows, and any such trap is at most metastable. Its starts had the ion at or beside its site, so that form and level are for an ion that has had no time to diffuse away. Parting into a neutral vacancy and a distant ion is often lower, and is estimated apart, where both were calculated. That adds the vacancy's formation energy to that of the added ion that is its cell's lowest in r²SCAN, with no interaction or barrier. Charge 0 wasn't searched, since all three traps of one electron that we tested gave it to the band in a larger cell. A hop moves the defect by over 1.5 Å, or changes which anions are bonded to each other. It keeps its charge all the way, and in r²SCAN has a barrier back of at least 0.15 eV. Ways on which the charge leaves for a band weren't aimed at, and don't count. A move of under 2.5 Å counts only if the ion both loses a metal and gains one. Changing places with an O was hardly searched. A hop may only cross the void that it's in, and leaving that can take several times as much, so the lowest doesn't show how mobile it is. Its hops were aimed at places between the film's atoms. Most leave its own site vacant, though an O may move in. Those by way of a second vacancy, which may be far lower, weren't searched. A hop's barrier is r²SCAN's highest saddle over the start, with no zero-point energy or correction for images. Where it has several, those within 0.1 eV of that one were tested too, and some lower ones, as where its prefactor is large. Its rate adds the waiting time over any of them that lengthens the wait by a quarter or more in some method. An untested one may still be the slowest. A rate is along that one way, and counts no time in any minimum but the start. A hop's end may fall further. A single hop may be undone, so these aren't the activation energies of diffusion. Climbing-image nudged elastic bands (NEBs) ran towards the likeliest neighbouring minima. A saddle was sought at each hump, and any that converged was relaxed down both sides, until saddles, or NEBs with no hump, joined the two ends, or a few rounds had run. The lowest hops found are given, with each sort of end in turn. Rates are from harmonic transition-state theory with quantum modes and no thermal expansion, times Skodje and Truhlar's tunnelling factor for a parabolic barrier. A prefactor is one saddle's rate divided by exp(−barrier/kT), so it includes the zero-point energy, which the barrier leaves out. Every method's rate has r²SCAN's prefactor, in which any other mode within 15 cm⁻¹ of zero counts as 15. The modes are the whole cell's, at the lower cutoff. Structures and charges are r²SCAN's. A way that was still unjoined after a few rounds of NEBs was dropped, unless those put it under every joined hop, in which case more were run. In, Ga and Zn count as bonded to O, F or N within 2.65, 2.35 and 2.5 Å, and to Cl within 0.35 more. Two anions are bonded within 2.1 Å, or 2.3 with Cl. A metal's count of O leaves out an added O₂. Its bond to O is broken or made if it passes that length by 0.15 Å on both sides.", "film's_making": "The film is modelled by 8 cubic, periodic and stoichiometric cells of 168 atoms, with no surface and no hydrogen of their own. A learned potential cooled each from a melt, at 10 K/ps from 1,900 to 700 K, at no pressure. r²SCAN relaxed the cells to zero pressure, though a cube keeps a shear stress of about 1 GPa, and aged them: it put a vacancy (neutral, and +2) or a proton at each O, or a hydride beside each metal atom, relaxed, undid that and relaxed again, and kept any form that was over 0.04 eV lower with no O–O or metal–metal bond. A wider search can still find lower ones. A sputtered or ALD film isn't made so, and its structure may differ.", "known_errors": "At 14 sites of seven such defects in two compositions, r²SCAN's search was repeated with about twice the starts and paths. Two, of F and Cl in an O's place, found lower starts and hadn't ended. Of the others' 14 lowest barriers, eight stayed within 0.05 eV, and six fell, by 3 to 23%, so a lower hop is often missed. Converged again in cells four times as large, in r²SCAN at the lower cutoff, 13 barriers moved by 0.06 eV (root mean square; 4% of their mean), and one of them by about 20%. Another, which moves 26 atoms, didn't converge there. At the same structures, 94 r²SCAN barriers, none of them O₂'s, differed in VASP by 0.05 eV (root mean square; 4% of their mean), and the oxide ion's by 9%. Against the RPA at the same structures, 131 barriers of F, Cl, N₂ and the oxide ion differed by 8% in r²SCAN, 4% in HSE06, 5% in DD-PBE0 and 14% in HISS (root mean squares, over their mean of 1.3 eV). These defects' prefactors weren't tested, and nor was the harmonic approximation.", "lab_check": "We know of no measured barrier or rate that is surely this defect's, so these values are unchecked.", "cell": {"atoms": "In12 Ga36 Zn24 O96", "side_Å": 12.78, "film's_density_g/cm³": 5.48}, "site": "cell 3, site 142 (In2GaZn), an O that was chosen at random, apart from its cell's others", "charges": [{"charge": "+1", "start": {"it_is": "a chloride ion", "its_anions": [{"atom": "Cl", "its_metals_(and_how_many_O_each_has)": "Zn at 2.33 Å (3 O), In at 2.53 Å (4 O), In at 2.69 Å (5 O)", "Bader_charge_e": -0.6}]}, "search": "38 relaxations at neighbouring places, 57 NEBs and 44 saddles, some of which may be the same", "hops": [{"hop": "Cl moves to another place", "its_move_Å": 4.25, "its_metals": {"kept": "none", "lost": "In2Zn", "gained": "Ga2"}, "from_its_site_at_the_start_and_the_end_Å": [0.3, 4.5], "an_O_ends_within_1_Å_of_where_it_was": false, "saddles_on_the_way": 5, "film's_change": {"furthest_move": "Cl by 4.25 Å", "move_over_0.5_Å": "1 Cl, 8 O, 2 Zn and 2 Ga", "bonds_broken": "3 In–O, 4 Ga–O and 3 Zn–O", "bonds_made": "2 In–O, 3 Ga–O and 3 Zn–O"}, "saddle": {"its_unstable_mode_moves_most": "Cl", "its_anions": [{"atom": "Cl", "its_metals_(and_how_many_O_each_has)": "Ga at 2.44 Å (4 O), In at 2.84 Å (5 O)", "Bader_charge_e": -0.7}], "atoms_within_3.5_Å_of_the_moving_Cl_xyz": "Cl 0.00 0.00 0.00; Ga 1.43 0.89 1.75; O 0.04 -1.38 -2.40; In 1.97 -1.28 -1.60; O 1.73 2.24 0.52; O 0.72 -0.56 2.77; O -1.93 2.31 -0.30; O 2.70 -0.50 1.31; Zn -1.58 -2.05 -1.61; Ga -2.83 0.93 -1.19; In -0.07 3.23 -0.27; Ga -2.17 1.86 1.55; Ga -0.49 0.04 -3.30; O -1.10 -3.16 -0.13; O -0.52 2.76 1.86; O -3.05 -0.91 -1.26; O -1.68 1.23 -2.76; O 1.89 -2.92 -0.27", "imaginary_wavenumber_cm⁻¹": 67}, "end": {"it_is": "a chloride ion", "its_anions": [{"atom": "Cl", "its_metals_(and_how_many_O_each_has)": "Ga at 2.36 Å (4 O), Ga at 2.58 Å (5 O)", "Bader_charge_e": -0.67}]}, "end_over_the_start_eV": {"r²SCAN": 1.55, "HSE06": 1.71, "DD-PBE0": 1.77, "HISS": 1.91, "HSE06, relaxed": 1.71}, "barrier_eV": {"r²SCAN": 2.08, "HSE06": 2.26, "DD-PBE0": 2.3, "HISS": 2.4, "HSE06, relaxed": 2.26}, "barrier's_range_across_methods": {"eV": 0.32, "percent_of_their_mean": 14}, "zero-point_change_eV": -0.02, "rates": {"100 °C": {"prefactor_THz": 9.4, "log10_of_the_rate_per_second": {"r²SCAN": -15.1, "HSE06": -17.5, "DD-PBE0": -18.1, "HISS": -19.4, "HSE06, relaxed": -17.5}, "range_in_decades": 4.3}, "250 °C": {"prefactor_THz": 9.1, "log10_of_the_rate_per_second": {"r²SCAN": -7.1, "HSE06": -8.8, "DD-PBE0": -9.2, "HISS": -10.2, "HSE06, relaxed": -8.8}, "range_in_decades": 3.1}, "400 °C": {"prefactor_THz": 8.9, "log10_of_the_rate_per_second": {"r²SCAN": -2.6, "HSE06": -4.0, "DD-PBE0": -4.3, "HISS": -5.0, "HSE06, relaxed": -3.9}, "range_in_decades": 2.4}}, "notes": ["Much of the cell rearranges on the way, so its barrier and prefactor may depend strongly on the cell's size."]}], "barriers_of_the_other_hops_that_were_found,_in_r²SCAN_at_the_lower_cutoff_eV": [2.19, 2.48, 2.62, 2.72, 3.35], "notes": ["While its hops were searched, it settled 0.17 eV under the first search's lowest form, in r²SCAN, and they start from there.", "r²SCAN's search also met a minimum 0.60 eV under the start, with the defect 3.2 Å away and 24 of the atoms moved by over 0.5 Å. That may be a gain of the film's own."]}], "note_on_the_runs": "A run of rough relaxations has up to four, with the time of all and the steps of the longest.", "run_times": ["rough r²SCAN relaxations of a search, in our DFT code, 11 runs (168 atoms): 394 to 1,110 s each on 4 vCPUs (AMD EPYC, AMD EPYC 9755, Intel Xeon).", "rough r²SCAN bands, with their saddles and descents, in our DFT code, 57 runs (168 atoms): 196 to 5,958 s each on 4 vCPUs (AMD EPYC, AMD EPYC 9755, Intel Xeon).", "r²SCAN saddle search and single point, in our DFT code (168 atoms): 288 s on 8 vCPUs (AMD EPYC 9755).", "single points in HSE06, DD-PBE0, HISS, with the search for lower states, in our DFT code, 2 runs (168 atoms): 43 to 75 s each on one H100.", "HSE06 saddle search and single point, in our DFT code (168 atoms): 33 s on one H100.", "r²SCAN relaxation and single point, in our DFT code (168 atoms): 229 s on 8 vCPUs (AMD EPYC 9755).", "HSE06 relaxation and single point, in our DFT code (168 atoms): 23 s on one H100.", "the whole cell's rough r²SCAN force constants, by finite differences, in our DFT code, 2 runs (168 atoms): 174 to 223 s each on one H100."]}